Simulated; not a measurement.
{"formula": "TiO(SeO4)", "space_group": "Pnma", "property": "elastic stiffness", "method": {"name": "r²SCAN, from the stresses under small strains with the atoms relaxed, at 0 K", "program": "dft", "known_error": "In our tests of r²SCAN on semiconductors and insulators without moments, the bulk modulus was typically 6% from the measured one (167 crystals), and the shear modulus 4%, mostly too high (57)."}, "notes": ["The remaining notes are on the crystal's structure and ground state.", "The gap in r²SCAN is typically 20 to 30% too narrow, by our tests."], "caution": "Some of these results are doubtful; see the notes after them.", "structure": {"cell": {"a": 11.47, "b": 5.398, "c": 6.745}, "sites": [["Ti", "4c", 0.0528, 0.25, 0.1485], ["Se", "4c", 0.3455, 0.25, 0.977], ["O", "4a", 0, 0, 0], ["O", "4c", 0.2037, 0.25, 0.0048], ["O", "4c", 0.4019, 0.25, 0.2004], ["O", "8d", 0.119, 0.0025, 0.3605]], "relaxed_in": "r²SCAN", "starting_structure": "a guess, made by putting other elements into another crystal's structure, and relaxing or resizing it with learned potentials"}, "values": {"bulk_modulus_GPa": null, "shear_modulus_GPa": null, "young_modulus_GPa": null, "poisson_ratio": null, "elastically_stable": null, "elastic_constants_GPa": null, "density_g_per_cm3": 3.29}, "ground_state": {"method": "r²SCAN", "program": "dft", "energy_above_hull_meV_per_atom": 38, "magnetic_order": "none"}, "notes_on_the_results": {"notes": ["A strain of about 1% moves atoms by up to 0.49 Å, and that cell ends about 3 meV per atom below the relaxed crystal. So the crystal is unstable, or only a small barrier keeps it from a lower structure, and there are no reliable elastic constants. Atoms of the site O4, counting that element's sites in the structure's order, move furthest, one of them roughly along [101], under the strain ε₃ = −1%, ε₆ = +1.5% (x along a and y in the plane of a and b).", "A linear fit to the stresses all the same gives, in GPa, C₁₁ = 172, C₁₂ = 52.4, C₁₃ = 54.0, C₂₂ = 169, C₂₃ = 42.2, C₃₃ = 109, C₄₄ = 45.2, C₅₅ = 26.8, C₆₆ = −24.2 (atoms relaxed under strains of about 1%, x along a and y in the plane of a and b). By those the crystal would be mechanically unstable, but such a fit can't show that it is. These numbers may be far off, and don't count as results.", "That fit includes the lower structure's stress, so its numbers aren't this crystal's.", "The remaining notes are on the crystal's structure and ground state.", "Another structure of this formula, one built by analogy with a form of TiSO₅, in space group C2/c, lies 19 meV per atom below the crystal."]}, "run_times": {"this_property": ["r²SCAN relaxation in a fixed cell for the elastic constants, 6 runs (28 atoms, 48 k-points): from 18 s to 85 s (both of those: 9 steps) on 16 vCPUs, summing to 4.8 min."]}}